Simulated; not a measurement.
{"formula": "Zr4BBr6", "space_group": "Pbam", "property": "plasma frequency and Fermi velocity", "method": {"name": "r²SCAN+rVV10", "program": "The DFT code and BoltzTraP2 26.3.1", "known_error": "In our tests on 28 metals, its plasma frequencies missed the measured ones by 13% in the median and were mostly too high, most of all in the magnets Fe and FeSn, at 1.7 and 2.6 times the measured."}, "notes": ["BoltzTraP2 interpolated the bands from 3064 irreducible k-points. The sums over the Fermi surface are at 300 K, without spin–orbit coupling. The plasma frequency is Drude's, unscreened. All electrons are taken to have one mean free path λ, which isn't calculated. Correlations that make electrons heavier are left out."], "caution": "Some of these results are doubtful; see the notes after them.", "values": {"plasma_frequency_eV": 1.75, "rms_fermi_velocity_1e5_m_per_s": 3.27, "resistivity_times_mean_free_path_1e-16_ohm_m2": 80.3, "lowest_plasma_frequency_eV": 0.19, "highest_plasma_frequency_eV": 3.02, "resistivity_times_mean_free_path_along_best_axis_1e-16_ohm_m2": 28.0, "resistivity_times_mean_free_path_along_worst_axis_1e-16_ohm_m2": null}, "structure": {"cell": {"a": 12.323, "b": 12.844, "c": 3.646}, "sites": [["Zr", "4g", 0.1168, 0.1377, 0], ["Zr", "4h", 0.0978, 0.9238, 0.5], ["B", "2a", 0, 0, 0], ["Br", "4g", 0.2372, 0.8197, 0], ["Br", "4h", 0.0127, 0.2623, 0.5], ["Br", "4h", 0.2349, 0.5662, 0.5]], "relaxed_in": "r²SCAN+rVV10", "starting_structure": "a guess, made by putting other elements into another crystal's structure, and relaxing or resizing it with learned potentials"}, "ground_state": {"method": "r²SCAN+rVV10", "program": "dft", "energy_above_hull_meV_per_atom": 0, "magnetic_order": "none"}, "notes_on_the_results": {"notes": ["The plasma frequency is 3.02 eV along c, 0.21 along b and 0.19 along a, with a root mean square of 1.75. On their own k-mesh, these sums have 0.29 states per eV and atom at the Fermi level.", "The resistivity times λ is 28.0 × 10⁻¹⁶ Ω m² along c, 1200 along b and 1400 along a, with a harmonic mean of 80.3. A product of over 999 isn't given as a value, since it is only rough, and the k-mesh's noise can make it far too low.", "A plasma frequency under 0.2 eV may be mostly the k-mesh's noise.", "Its free electrons move almost only along one direction. Such a metal often opens a gap by a Peierls distortion, which needs a larger cell or less symmetry than the relaxation allows."]}, "run_times": {"this_property": ["r²SCAN+rVV10 single point with band energies, 15 runs (22 atoms, 108 k-points): from 29 s (bands at 36 k-points) to 2.4 min (bands at 766 k-points) on 16 vCPUs (Intel Xeon), summing to 24 min.", "BoltzTraP2, band interpolation and Boltzmann transport, 6 runs (22 atoms, 6 bands): from 2 s (196 irreducible k-points) to 71 s (3,064 irreducible k-points) on 4 vCPUs (AMD EPYC), summing to 93 s.", "Together these used 6.5 vCPU-hours."]}}